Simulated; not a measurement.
{"formula": "Fr2AuAs", "space_group": "Cmcm", "property": "Bader charges", "method": {"name": "r²SCAN+rVV10, with Bader's analysis of the density", "program": "our DFT code", "known_error": "In our tests on over 100 crystals, our DFT code's and VASP's mean charges of an element differed by 0.01 e in the median, and by about 0.3 e at most, in perchlorates, where our DFT code's match a calculation with all the electrons."}, "notes": ["A Bader charge is not an oxidation state: in a salt it's usually smaller, and in an alloy it also counts how the atoms share the space.", "Our own script averages the atoms' charges, and gives any maximum of the density on a bond between two like atoms of a non-metal or metalloid to those atoms.", "The values leave out spin–orbit coupling.", "The remaining notes are on the crystal's structure and ground state.", "Nearly all the compounds of Fr from which the hull is built are copies of like elements' compounds, so a missing competing phase is likelier than usual."], "caution": "The crystal's structure or ground state is in some doubt; see the notes after the results.", "values": {"mean_charges_e": {"Fr": 0.71, "Au": -0.56, "As": -0.85}, "mean_basin_volumes_Å3": {"Fr": 41.0, "Au": 32.0, "As": 35.5}}, "structure": {"cell": {"a": 11.302, "b": 7.791, "c": 6.789}, "sites": [["Fr", "8g", 0.171, 0.342, 0.25], ["Au", "4a", 0, 0, 0], ["As", "4c", 0, 0.7648, 0.25]], "relaxed_in": "r²SCAN+rVV10", "starting_structure": "a guess, made by putting other elements into another crystal's structure, with its cell estimated from like compounds, by learned potentials and a fit to DFT's volumes"}, "ground_state": {"method": "r²SCAN+rVV10", "program": "our DFT code", "energy_above_hull_meV_per_atom": 0, "magnetic_order": "none"}, "notes_on_the_results": {"notes": ["The remaining notes are on the crystal's structure and ground state.", "At its size, the gap in r²SCAN+rVV10 is typically 20 to 40% too narrow, by our tests, and can be under half the real one."]}, "run_times": {"this_property": ["Our DFT code, r²SCAN+rVV10 single point with Bader charges (8 atoms, 144 k-points): 37 s on 4 vCPUs (Intel Xeon)."]}}